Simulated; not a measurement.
{"formula": "CsGeON", "space_group": "Pca2_1", "property": "effective masses", "method": {"name": "r²SCAN without spin–orbit coupling or phonons, as the bare bands' conductivity masses, averaged over each edge's carriers at 300 K", "program": "The DFT code and BoltzTraP2 26.3.1", "known_error": "We have no test on bands as narrow as its holes', whose masses depend strongly on the functional, and whose real carriers often hop as small polarons, while in our tests the electrons' masses of 12 semiconductors were 8% off HSE06's."}, "notes": ["A carrier's mass is the harmonic mean over directions.", "The distance to the next band is the least at one k-point, among the states within 0.1 eV of the edge.", "Values are capped at 50 mₑ. A heavier mass is only rough, and the interpolation's noise can make it far too light.", "Coordinates of k are in the reciprocal axes of the conventional cell.", "The remaining notes are on the crystal's structure and ground state.", "The gap in r²SCAN is typically 20 to 30% too narrow, by our tests."], "structure": {"cell": {"a": 5.871, "b": 9.493, "c": 5.325}, "sites": [["Cs", "4a", 0.0292, 0.1525, 0], ["Ge", "4a", 0.0958, 0.5762, 0.0309], ["O", "4a", 0.0427, 0.7553, 0.9987], ["N", "4a", 0.1285, 0.5304, 0.3726]], "relaxed_in": "r²SCAN", "starting_structure": "a guess, made by putting other elements into another crystal's structure, and relaxing or resizing it with learned potentials"}, "values": {"electron_mass_mₑ": 0.35, "electron_masses_by_direction_mₑ": {"along c": 0.27, "along a": 0.33, "along b": 0.52}, "electron_density_of_states_mass_mₑ": 0.35, "effective_density_of_conduction_states_at_300_K_per_cm3": 5.3e+18, "conduction_bottom_at": "Γ", "distance_to_the_next_conduction_band_eV": 1.25, "hole_mass_mₑ": 4.4, "hole_masses_by_direction_mₑ": {"along a": 2.4, "along c": 3.8, "along b": "over 50"}, "hole_density_of_states_mass_mₑ": 6.9, "effective_density_of_valence_states_at_300_K_per_cm3": 4.5e+20, "valence_top_at": "near k = (0.1, 0.5, 0.02)", "distance_to_the_next_valence_band_eV": 0.05}, "ground_state": {"method": "r²SCAN", "program": "dft", "energy_above_hull_meV_per_atom": 0, "magnetic_order": "none"}, "notes_on_the_results": {"notes": ["Holes, whose edge lies at a point near k = (0.1, 0.5, 0.02): 2.41 mₑ along a, 3.82 along c and 270 along b, with a harmonic mean of 4.41. Their density-of-states mass, with all bands and valleys, is 6.89 mₑ. At the edge's own wavevector, the next band lies 0.26 eV lower. Among the states within 0.1 eV of the edge, that vertical distance falls to about 0.05 eV."]}, "run_times": {"this_property": ["r²SCAN single point with band energies, 6 runs (16 atoms, 36 k-points): from 10 s (bands at 198 k-points) to 45 s (bands at 320 k-points) on 16 vCPUs, summing to 2.2 min.", "r²SCAN single point with band energies (16 atoms, 36 k-points, bands at 1 k-point): 7 s on 4 vCPUs (AMD EPYC).", "BoltzTraP2, band interpolation and Boltzmann transport (16 atoms, 5 bands, 511 irreducible k-points): 13 s on 4 vCPUs (AMD EPYC).", "Together these used 36 vCPU-minutes."]}}